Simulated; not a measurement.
{"formula": "Ba3Ag4Al4", "space_group": "Cmcm", "property": "plasma frequency and Fermi velocity", "method": {"name": "r²SCAN", "program": "The DFT code and BoltzTraP2 26.3.1", "known_error": "In our tests on 28 metals, its plasma frequencies missed the measured ones by 13% in the median and were mostly too high, most of all in the magnets Fe and FeSn, at 1.7 and 2.6 times the measured."}, "notes": ["BoltzTraP2 interpolated the bands from 1151 irreducible k-points. The sums over the Fermi surface are at 300 K, without spin–orbit coupling. The plasma frequency is Drude's, unscreened. All electrons are taken to have one mean free path λ, which isn't calculated. Correlations that make electrons heavier are left out."], "structure": {"cell": {"a": 10.662, "b": 8.505, "c": 12.833}, "sites": [["Ba", "4c", 0, 0.0775, 0.25], ["Ba", "8e", 0.2147, 0, 0], ["Ag", "8f", 0, 0.3679, 0.0755], ["Ag", "8g", 0.1969, 0.7562, 0.25], ["Al", "8f", 0, 0.3122, 0.6262], ["Al", "8g", 0.1284, 0.462, 0.25]], "relaxed_in": "r²SCAN", "starting_structure": "a guess, made by putting other elements into another crystal's structure, and relaxing or resizing it with learned potentials"}, "values": {"plasma_frequency_eV": 1.72, "rms_fermi_velocity_1e5_m_per_s": 2.88, "resistivity_times_mean_free_path_1e-16_ohm_m2": 52.7, "lowest_plasma_frequency_eV": 1.6, "highest_plasma_frequency_eV": 1.78, "resistivity_times_mean_free_path_along_best_axis_1e-16_ohm_m2": 47.8, "resistivity_times_mean_free_path_along_worst_axis_1e-16_ohm_m2": 58.4}, "ground_state": {"method": "r²SCAN", "program": "dft", "energy_above_hull_meV_per_atom": 15, "magnetic_order": "none"}, "notes_on_the_results": {"notes": ["The plasma frequency is 1.78 eV along c, 1.77 along b and 1.60 along a, with a root mean square of 1.72. On their own k-mesh, these sums have 0.36 states per eV and atom at the Fermi level.", "The resistivity times λ is 47.8 × 10⁻¹⁶ Ω m² along b, 52.9 along a and 58.4 along c, with a harmonic mean of 52.7."]}, "run_times": {"this_property": ["r²SCAN single point with band energies, 9 runs (22 atoms, 96 k-points): from 23 s (bands at 32 k-points) to 2.7 min (bands at 1,151 k-points) on 16 vCPUs, summing to 12 min.", "BoltzTraP2, band interpolation and Boltzmann transport, 5 runs (22 atoms, 10 bands): from 2 s (32 irreducible k-points) to 8 s (1,151 irreducible k-points) on 4 vCPUs (AMD EPYC), summing to 17 s.", "Together these used 3.2 vCPU-hours."]}}